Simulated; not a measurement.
{"series": "Paramagnetic pairs with Ga on a site of Al in wurtzite AlN, at the charge -2", "what_changes": "its partner (a small v is a vacancy)", "about": "These values are gathered from the members' own records, and the series may have further members that aren't given here. A pair of members is compared in the methods that have both. The methods disagree on it if two put it in opposite orders, each by more than any stated margin, and it's otherwise too close to tell if one is within that margin. Signs are counted likewise. A percentage is null where the mean size is within the margin. Agreement between methods doesn't show that they're right.", "quantities": [{"quantity": "the principal hyperfine coupling of ²⁷Al, for the shell and along the axis where it's largest in HSE06, in MHz", "methods_and_checks": ["These are calculated by DFT in VASP, in HSE06, a dielectric-dependent PBE0, r²SCAN and PBEsol, all at HSE06's static structure, with no spin–orbit coupling. Even in the hybrids, a small isotropic part can be off by tens of per cent or more for that reason, as each record's tests on radicals show. Each cell has one k-point. For the same spin density a coupling goes as 1/S. Against measured couplings, HSE06's median error in size was 7% for nuclei other than transition-metal guests' own, which passed our check, and 39% for those, which missed it: d³ and d⁵ ions were too small, and the d⁷ and d⁸ ions of Co, Ni and Cu too large."], "members": [{"member": "v_Al, S = 1/2", "HSE06": -30.7, "DD-PBE0": -30.5, "r²SCAN": -30.3, "PBEsol": -22.9}, {"member": "v_N, S = 1/2", "HSE06": 377.0, "DD-PBE0": 377.0, "r²SCAN": 352.0, "PBEsol": 365.0}], "agreement": {"margin": 1.0, "all methods": {"on_each_member's_sign": {"agree": 2, "disagree": 0}, "on_each_pair's_order": {"agree": 1, "disagree": 0}}, "DD-PBE0 against HSE06": {"on_each_member's_sign": {"agree": 2, "disagree": 0}, "on_each_pair's_order": {"agree": 1, "disagree": 0}, "mean_difference": 0.1, "mean_absolute_difference_as_percent_of_the_mean_size": 0.0, "mean_absolute_difference_in_changes_between_members_as_percent_of_their_mean_size": 0.0}, "r²SCAN against HSE06": {"on_each_member's_sign": {"agree": 2, "disagree": 0}, "on_each_pair's_order": {"agree": 1, "disagree": 0}, "mean_difference": -12.3, "mean_absolute_difference_as_percent_of_the_mean_size": 6.2, "mean_absolute_difference_in_changes_between_members_as_percent_of_their_mean_size": 6.2}, "PBEsol against HSE06": {"on_each_member's_sign": {"agree": 2, "disagree": 0}, "on_each_pair's_order": {"agree": 1, "disagree": 0}, "mean_difference": -2.1, "mean_absolute_difference_as_percent_of_the_mean_size": 4.9, "mean_absolute_difference_in_changes_between_members_as_percent_of_their_mean_size": 4.9}}}, {"quantity": "the principal hyperfine coupling of ¹⁴N, for the shell and along the axis where it's largest in HSE06, in MHz", "methods_and_checks": ["These are calculated by DFT in VASP, in HSE06, a dielectric-dependent PBE0, r²SCAN and PBEsol, all at HSE06's static structure, with no spin–orbit coupling. Even in the hybrids, a small isotropic part can be off by tens of per cent or more for that reason, as each record's tests on radicals show. Each cell has one k-point. For the same spin density a coupling goes as 1/S. Against measured couplings, HSE06's median error in size was 7% for nuclei other than transition-metal guests' own, which passed our check, and 39% for those, which missed it: d³ and d⁵ ions were too small, and the d⁷ and d⁸ ions of Co, Ni and Cu too large."], "members": [{"member": "v_Al, S = 1/2", "HSE06": 108.0, "DD-PBE0": 107.0, "r²SCAN": 125.0, "PBEsol": 79.0}, {"member": "v_N, S = 1/2", "HSE06": 30.8, "DD-PBE0": 30.8, "r²SCAN": 32.8, "PBEsol": 29.7}], "agreement": {"margin": 1.0, "all methods": {"on_each_member's_sign": {"agree": 2, "disagree": 0}, "on_each_pair's_order": {"agree": 1, "disagree": 0}}, "DD-PBE0 against HSE06": {"on_each_member's_sign": {"agree": 2, "disagree": 0}, "on_each_pair's_order": {"agree": 1, "disagree": 0}, "mean_difference": -0.5, "mean_absolute_difference_as_percent_of_the_mean_size": 0.7, "mean_absolute_difference_in_changes_between_members_as_percent_of_their_mean_size": 1.3}, "r²SCAN against HSE06": {"on_each_member's_sign": {"agree": 2, "disagree": 0}, "on_each_pair's_order": {"agree": 1, "disagree": 0}, "mean_difference": 9.5, "mean_absolute_difference_as_percent_of_the_mean_size": 13.7, "mean_absolute_difference_in_changes_between_members_as_percent_of_their_mean_size": 19.4}, "PBEsol against HSE06": {"on_each_member's_sign": {"agree": 2, "disagree": 0}, "on_each_pair's_order": {"agree": 1, "disagree": 0}, "mean_difference": -15.1, "mean_absolute_difference_as_percent_of_the_mean_size": 21.7, "mean_absolute_difference_in_changes_between_members_as_percent_of_their_mean_size": 36.1}}}]}